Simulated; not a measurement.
{"formula": "LaCoAl4Si2", "space_group": "P4/mmm", "property": "orbital make-up of the electronic states", "method": {"name": "r²SCAN, with Löwdin's projections of the states", "program": "our DFT code", "known_error": "In our tests on 61 crystals, our DFT code and VASP agreed within 0.05 eV on a centre and 1 point on a share nine times in ten, but another choice of orbitals often changes a share by 10 to 60% of itself, and typically moves a centre by 0.1 eV, or by 0.3 for an early metal's d and 0.7 for a metal's p."}, "notes": ["Our DFT code projects the states on free atoms' orbitals, made orthogonal by Löwdin's method, and our own script averages over energy, so counts and shares are approximate.", "A shell's centre is the mean energy of the middle 80% of its filled states, over all its element's atoms, and its marks are the means around their 10% and 90% points. Its count includes its share of the bonds, so a formally empty shell has one too.", "Energies are from the Fermi level, and states are counted down to −12 eV, or −17 for La 5d, Al 3p and Si 3p. A shell may have gaps between its marks, so its centre is a mean and needn't be a level. Weight in a distant band can pull a mark far out, and the centre too.", "Densities of states are of both spins, and are converged to about 5%, except beside narrow peaks and in dips. Those at the Fermi level are averaged over about 0.1 eV, so beside a steep edge they take in its tail.", "The rest of the states lies in shells that aren't named, such as most elements' outer s, or in no orbital, as between the atoms. Most metals' empty p shells aren't projected on, so their neighbours' counts and shares take in part of that weight.", "The d shell of La is wide enough to take in part of the neighbours' states, so its weight in the filled states and at the Fermi level can be too high.", "The f shell of La is empty in the free atom, so its count is mixed in from other states, and its weight in the filled states and at the Fermi level depends much on the projection."], "values": {"filled_shells": {"La 5d": {"electrons_per_atom": 2.3, "centre_eV": -3.27, "lower_mark_eV": -8.4, "upper_mark_eV": -0.8}, "La 4f": {"electrons_per_atom": 0.3, "centre_eV": -1.53, "lower_mark_eV": -5.2, "upper_mark_eV": -0.1}, "Co 3d": {"electrons_per_atom": 8.1, "centre_eV": -1.79, "lower_mark_eV": -3.1, "upper_mark_eV": -1.0}, "Al 3p": {"electrons_per_atom": 2.0, "centre_eV": -3.94, "lower_mark_eV": -8.7, "upper_mark_eV": -0.9}, "Si 3p": {"electrons_per_atom": 2.9, "centre_eV": -3.81, "lower_mark_eV": -7.4, "upper_mark_eV": -1.1}}, "states_at_the_fermi_level_per_eV_per_atom": 0.22, "mean_states_per_eV_per_atom_in_ranges_from_the_fermi_level": {"−1.5 to 0 eV": 0.49, "−0.3 to 0 eV": 0.32, "0 to 0.3 eV": 0.17, "0 to 1.5 eV": 0.44}, "shares_at_the_fermi_level_percent": {"Al 3p": 33, "Si 3p": 21, "La 5d": 15, "La 4f": 8, "Co 3d": 6, "the rest": 17}, "states_at_the_fermi_level_per_eV_per_atom_of_its_element": {"La 5d": 0.26, "La 4f": 0.14, "Co 3d": 0.11, "Al 3p": 0.14, "Si 3p": 0.18}}, "structure": {"cell": {"a": 4.152, "c": 8.054}, "sites": [["La", "1a", 0, 0, 0], ["Co", "1b", 0, 0, 0.5], ["Al", "4i", 0, 0.5, 0.3411], ["Si", "2h", 0.5, 0.5, 0.1444]], "relaxed_in": "r²SCAN", "starting_structure": "a guess, made by putting other elements into another crystal's structure, and relaxing or resizing it with learned potentials"}, "ground_state": {"method": "r²SCAN", "program": "our DFT code", "energy_above_hull_meV_per_atom": 0, "magnetic_order": "none"}, "notes_on_the_results": {"notes": ["Within 1.5 eV of the Fermi level the density of states, per eV and atom and averaged over about 0.1 eV, is highest (1.04) at the lower end of that range. Within 1.5 eV of the Fermi level it is lowest (0.16) at +0.10 eV."]}, "run_times": {"this_property": ["Our DFT code, r²SCAN single point with density of states (8 atoms, 405 k-points, 2,048-point k-mesh for the density of states): 12 s on 16 vCPUs (AMD EPYC)."]}}